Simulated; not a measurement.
{"series": "Pairs of a vacancy of O with a defect on a site of Si in zircon-type HfSiO4, at the charge -1", "what_changes": "the partner", "about": "These values are gathered from the members' own records, and the series may have further members that aren't given here. A pair of members is compared in the methods that have both. The methods disagree on it if two put it in opposite orders, each by more than any stated margin, and it's otherwise too close to tell if one is within that margin. Signs are counted likewise. A percentage is null where the mean size is within the margin. Agreement between methods doesn't show that they're right.", "quantities": [{"quantity": "the relaxation volume with the Fermi level tied to the valence band's edge, in Å³", "methods_and_checks": ["Plane-wave PAW DFT, from supercells' stresses, with each method on its own lattice. Against measurements, and as a share of their mean size, HSE06 missed the volumes of 12 dopants in Si, Ge, GaAs and diamond by 20% on average, the pressure shifts of 16 levels in Si, Ge, GaAs and InP by 19%, and the traceless dipoles of 6 defects in Si and diamond by 26%, with every clear sign right. Most of those levels' shifts are largely the band's own. No other host was checked, and so no oxide or nitride."], "members": [{"member": "Al on a site of Si", "note": "In the search this pair lay above its separated parts at every Fermi level, so it isn't bound, and would last only while they can't move.", "HSE06": 0.9, "DD-r²SCAN": 0.9, "r²SCAN": 0.8}, {"member": "P on a site of Si", "HSE06": 1.6, "DD-r²SCAN": 1.2, "r²SCAN": 1.4}], "agreement": {"margin": 0.7, "all methods": {"on_each_member's_sign": {"agree": 2, "disagree": 0}, "on_each_pair's_order": {"agree": 0, "disagree": 0, "too_close_to_tell": 1}}, "DD-r²SCAN against HSE06": {"on_each_member's_sign": {"agree": 2, "disagree": 0}, "on_each_pair's_order": {"agree": 0, "disagree": 0, "too_close_to_tell": 1}, "mean_difference": -0.2, "mean_absolute_difference_as_percent_of_the_mean_size": 16.0, "mean_absolute_difference_in_changes_between_members_as_percent_of_their_mean_size": 57.1}, "r²SCAN against HSE06": {"on_each_member's_sign": {"agree": 2, "disagree": 0}, "on_each_pair's_order": {"agree": 0, "disagree": 0, "too_close_to_tell": 1}, "mean_difference": -0.15, "mean_absolute_difference_as_percent_of_the_mean_size": 12.0, "mean_absolute_difference_in_changes_between_members_as_percent_of_their_mean_size": 14.3}}}]}